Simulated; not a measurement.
{"capacitor": "A film of tetragonal (P4mm) BaTiO₃ (001), 17 cation planes thick, ending in BaO, at the polar bulk's lattice, between Au(001) electrodes", "model": "It's a periodic stack at 0 K, which starts as one domain with abrupt, coherent interfaces, though the search may move their outermost anions. One slab of the electrode joins the film's top to the next image's bottom, which shorts the capacitor. The cell's area is 15.7 Å², each plane has 1 of the film's cations, and the electrodes are strained onto it. All but three planes at each face of the film move sideways as one, so in its middle the octahedra can't tilt, nor the film polarise in its plane. Each electrode is centred on the fourfold axis of a simple perovskite's cell, and the stack is held to whatever symmetry it has.", "method": "Plane-wave PAW DFT in VASP 6.6.1 at 520 eV, with 6 irreducible k-points, Gaussian smearing of 0.15 eV and no spin. For each face the learned potential PET-MAD proposed structures, from the registries that keep a simple perovskite's fourfold axis, at one orientation of the electrode. Where it found several low ones, they were ranked by three DFT steps each, in a film of 9 cation planes whose middle was held as in the bulk. The whole stack's atoms and its third cell vector were then relaxed in r²SCAN+rVV10, with PET-MAD proposing the steps. Every other method is a single point on that structure. A barrier is the distance from the Fermi level to the film's band edge, extrapolated to its outermost cations along the straight line of the electrostatic potential at its middle's atoms, whose slope is the field. In a polar (001) fluorite that line is fitted with a tail from each face, which falls to 31% a plane, so its field is the one that the middle would have without the faces' distortions. r²SCAN+rVV10's edges are those of a crystal that repeats the film's middle, on a Γ-centred mesh and without spin–orbit coupling. Each other method's edges are those, moved by its difference from r²SCAN+rVV10 in the bulk. r²SCAN+rVV10, PBEsol, LDA and RPBE, whose gaps are too small, are each self-consistent in the whole stack, as is TASK, whose gap is wider. The values with HSE06's edges keep r²SCAN+rVV10's potential and Fermi level in the stack. Here HSE06 is also self-consistent in the whole stack, electrode included, on a coarser mesh of 3 irreducible k-points. Its difference from r²SCAN+rVV10 on that mesh is added to r²SCAN+rVV10's values on the usual one. A hybrid isn't reliable in metals, so neither HSE06 value is a reference for the other. As a second code, Quantum ESPRESSO 7.5 repeats PBEsol on the same structure and k-points, with PseudoDojo's norm-conserving pseudopotentials at 84 Ry.", "known_errors": "These ideal interfaces miss our marks against measured ones, which are rough, oxidised and full of defects. Our 52 barriers with HSE06's edges are a mean of 0.6 eV (28%) off, counting three that we couldn't calculate as wholly wrong, and their changes between electrodes 0.47 eV (94%), with 71% of signs right. In GaN the Fermi level always came out too near the valence band, by up to 1.2 eV. In our own tests, HSE06 in the whole stack differed from its edges alone by a mean of 0.15 eV, and by up to 0.7 (25%). An electrode twice as thick moved two stacks' barriers by up to 0.07 eV (3%), and Quantum ESPRESSO matched VASP's PBEsol barriers to a mean of 0.01 eV (under 1%). Faces of nearly the same energy can have very different barriers, and the search can miss a lower one. Between HfO₂, Hf₀.₅Zr₀.₅O₂ and ZrO₂ on one electrode, beyond the usual shift between those films, 30% of the barriers differed by over 0.25 eV (14% of their mean), and the worst by 2.5 eV, which can reverse the change on switching. So such a difference may come from the face that was found, and not from the film or electrode.", "numerical_checks": "The relaxation took 10 DFT points, and left a largest force of 0.032 eV/Å. A single point with spin ended with no moment over 0.05 µB. A finer k-mesh moves PBEsol's barriers by up to 0.087 eV (4.8% of its gap), and the voltage across the film from -0.433 to -0.404 V (by 7%).", "the_film's_bulk": {"lattice": "stress-free", "atoms_in_its_cell": 5, "that_cell's_r²SCAN+rVV10_edges_A": [3.965, 3.965, 4.061], "angles_deg": [90.0, 90.0, 90.0], "gaps_eV": {"r²SCAN+rVV10": 2.23, "PBEsol": 1.83, "LDA": 1.78, "RPBE": 1.91, "TASK": 2.62, "HSE06": 3.33}, "the_polar_phase's_r²SCAN+rVV10_polarisation_across_the_film_uC_per_cm2": 34.4, "its_PBEsol_optical_permittivity": 5.65}, "the_electrodes": {"crystal": "fcc Au", "face": "Au(001)", "r²SCAN+rVV10_bulk_a_b_c_A": [4.112, 4.112, 4.112], "principal_strains_to_fit_the_film_percent": [-3.6, -3.6], "atomic_planes": 5, "atoms_in_its_first_plane": {"Au": 2}}, "outcome_polarised_upwards": "It stays polar, with 82% of the bulk's polarisation across its middle.", "barriers_at_the_bottom_and_top_eV": {"HSE06's edges on r²SCAN+rVV10's line-up": {"for_electrons": [1.79, 1.3], "for_holes": [1.53, 2.02]}, "r²SCAN+rVV10": {"for_electrons": [1.4, 0.91], "for_holes": [0.82, 1.31]}, "PBEsol": {"for_electrons": [1.18, 0.74], "for_holes": [0.64, 1.07]}, "LDA": {"for_electrons": [1.13, 0.67], "for_holes": [0.64, 1.1]}, "RPBE": {"for_electrons": [1.23, 0.76], "for_holes": [0.67, 1.14]}, "TASK": {"for_electrons": [1.69, 1.14], "for_holes": [0.93, 1.47]}, "HSE06 in the whole stack": {"for_electrons": [1.97, 1.3], "for_holes": [1.35, 2.02]}, "PBEsol in Quantum ESPRESSO": {"for_electrons": [1.2, 0.78], "for_holes": [0.62, 1.04]}}, "upward_field_in_the_film_MV_per_cm": {"r²SCAN+rVV10": -1.5, "PBEsol": -1.3, "LDA": -1.4, "RPBE": -1.5, "TASK": -1.7, "HSE06 in the whole stack": -2.1, "PBEsol in Quantum ESPRESSO": -1.3}, "barriers_on_the_coarser_mesh_eV": {"r²SCAN+rVV10": {"for_electrons": [1.32, 0.77], "for_holes": [0.89, 1.44]}, "HSE06": {"for_electrons": [1.9, 1.17], "for_holes": [1.43, 2.16]}}, "run_times": ["search for an interface's structure with the learned potential PET-MAD, 2 runs (27 atoms): 23 to 27 s each on 8 vCPUs (AMD EPYC).", "first relaxation of a capacitor with the learned potential PET-MAD, 3 runs (32 to 52 atoms): 12 to 15 s each on 8 vCPUs (AMD EPYC, Intel Xeon).", "PBEsol single points of a capacitor, and of a crystal that repeats its film's middle, in Quantum ESPRESSO (52 atoms): 727 s on 32 vCPUs (Intel Xeon)."]}